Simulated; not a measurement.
{"series": "Adsorption of trimethylsilyl compounds, Me3SiX, on hydroxylated monoclinic HfO₂(-111), with 2.3 terminal OH and 2.3 bridging OH per nm², beyond DFT", "what_changes": "the group X", "about": "These values are gathered from the members' own records, and the series may have further members that aren't given here. A pair of members is compared in the methods that have both. The methods disagree on it if two put it in opposite orders, each by more than any stated margin, and it's otherwise too close to tell if one is within that margin. Signs are counted likewise. A percentage is null where the mean size is within the margin. Agreement between methods doesn't show that they're right.", "quantities": [{"quantity": "adsorption energy, in eV", "methods_and_checks": ["Plane-wave PAW DFT, with one adsorbate in a periodic slab's cell. A learned potential proposed the poses, r²SCAN+rVV10 relaxed the best, and the other functionals took its lowest structure, which they relaxed again on metals and left as it was elsewhere, so another form may be lower in them. Each value is for the lowest structure found in which the adsorbate stays whole, counted from the clean slab and the free adsorbate, and is negative for binding. A member that reacted in every start, or in effect in its lowest structure, is missing. Reactions weren't searched for and no barrier was calculated, so a member with no remark on a lower product may be only metastable too. Members can also differ in their cell, as each one's coverage shows, and unlike surfaces in their slab's thickness and in how fully they're ended. The methods beyond DFT are single points on r²SCAN+rVV10's structures. The RPA takes the whole slab and PBEsol's orbitals, and rSE adds renormalised single excitations. A CCSD(T)-corrected value is RPA+rSE's on the slab, or failing that r²SCAN+rVV10's, plus CCSD(T)'s difference from it on a capped cluster."], "members": [{"member": "SiMe3Cl", "note": "0.8 per nm²; Cl bonded to the surface's Hf at 2.85 Å; the search also met a lower product of a reaction, at -1.88 eV in r²SCAN+rVV10; in r²SCAN+rVV10 its class is unchecked against measurements; in RPA+rSE its class is unchecked against measurements", "RPA+rSE": -0.83, "RPA": -0.64, "r²SCAN+rVV10": -0.85, "rev-vdW-DF2": -0.68, "RPBE-D3": -0.7, "HSE06-D3": -0.95, "ωB97M-V": -0.9}, {"member": "SiMe3(OMe)", "note": "0.8 per nm²; O bonded to the surface's Hf at 2.32 Å; the search also met a lower product of a reaction, at -1.47 eV in r²SCAN+rVV10; in r²SCAN+rVV10 its class is unchecked against measurements; in RPA+rSE its class is unchecked against measurements", "RPA+rSE": -1.38, "RPA": -1.13, "r²SCAN+rVV10": -1.37, "rev-vdW-DF2": -1.1, "RPBE-D3": -1.07, "HSE06-D3": -1.41, "ωB97M-V": -1.46}, {"member": "SiMe3(NMe2)", "note": "0.8 per nm²; N bonded to the surface's Hf at 2.52 Å; in r²SCAN+rVV10 its class is unchecked against measurements; in RPA+rSE its class is unchecked against measurements", "RPA+rSE": -1.3, "RPA": -0.99, "r²SCAN+rVV10": -1.25, "rev-vdW-DF2": -0.98, "RPBE-D3": -1.08, "HSE06-D3": -1.32, "ωB97M-V": -1.33}], "agreement": {"margin": 0.05, "all methods": {"on_each_member's_sign": {"agree": 3, "disagree": 0}, "on_each_pair's_order": {"agree": 2, "disagree": 0, "too_close_to_tell": 1}}, "RPA against RPA+rSE": {"on_each_member's_sign": {"agree": 3, "disagree": 0}, "on_each_pair's_order": {"agree": 3, "disagree": 0}, "mean_difference": 0.25, "mean_absolute_difference_as_percent_of_the_mean_size": 21.4, "mean_absolute_difference_in_changes_between_members_as_percent_of_their_mean_size": 21.8}, "r²SCAN+rVV10 against RPA+rSE": {"on_each_member's_sign": {"agree": 3, "disagree": 0}, "on_each_pair's_order": {"agree": 3, "disagree": 0}, "mean_difference": 0.0133, "mean_absolute_difference_as_percent_of_the_mean_size": 2.3, "mean_absolute_difference_in_changes_between_members_as_percent_of_their_mean_size": 12.7}, "rev-vdW-DF2 against RPA+rSE": {"on_each_member's_sign": {"agree": 3, "disagree": 0}, "on_each_pair's_order": {"agree": 3, "disagree": 0}, "mean_difference": 0.25, "mean_absolute_difference_as_percent_of_the_mean_size": 21.4, "mean_absolute_difference_in_changes_between_members_as_percent_of_their_mean_size": 30.9}, "RPBE-D3 against RPA+rSE": {"on_each_member's_sign": {"agree": 3, "disagree": 0}, "on_each_pair's_order": {"agree": 2, "disagree": 0, "too_close_to_tell": 1}, "mean_difference": 0.22, "mean_absolute_difference_as_percent_of_the_mean_size": 18.8, "mean_absolute_difference_in_changes_between_members_as_percent_of_their_mean_size": 32.7}, "HSE06-D3 against RPA+rSE": {"on_each_member's_sign": {"agree": 3, "disagree": 0}, "on_each_pair's_order": {"agree": 3, "disagree": 0}, "mean_difference": -0.0567, "mean_absolute_difference_as_percent_of_the_mean_size": 4.8, "mean_absolute_difference_in_changes_between_members_as_percent_of_their_mean_size": 18.2}, "ωB97M-V against RPA+rSE": {"on_each_member's_sign": {"agree": 3, "disagree": 0}, "on_each_pair's_order": {"agree": 3, "disagree": 0}, "mean_difference": -0.06, "mean_absolute_difference_as_percent_of_the_mean_size": 5.1, "mean_absolute_difference_in_changes_between_members_as_percent_of_their_mean_size": 9.1}}}]}